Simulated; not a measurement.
{"material": "Cmcm HfSi₂(010) on F-43m BN(100)", "family": "metals on semiconductors and insulators", "design": {"substrate": "BN F-43m", "film": "HfSi2", "fit": 1}, "method": "One abrupt interface between two stoichiometric slabs in vacuum, at 0 K, with the film strained to the substrate. Indices are on the axes of each space group's standard setting. Each crystal was relaxed beforehand in r²SCAN+rVV10 in VASP. The learned potential PET-MAD ranked its faces and endings, and with D3 chose the arrangement, and but for magnetic metals and some other magnets set the film's thinning and inner displacements and each slab's far face, which DFT holds as they are. r²SCAN+rVV10 in our DFT code (PAW, 480 eV, dipole correction) relaxed up to 6 Å on each side of the interface, and the same atoms of each slab alone, for up to three pairs of endings. The values are those of the pair with the highest work of separation less the cost of its two cuts, which is the potential's less what the bare slabs gain in DFT. Band edges are those of the unstrained bulk crystals in HSE06, plus any spin–orbit shift from r²SCAN in VASP, lined up by the atoms' potentials in each slab's middle, and followed to the interface along any field there.", "check_against_measurements": {"summary": "The barriers were compared with published measurements on 249 pairs, whatever face was measured and with a pair's two barriers related by its measured gap, and were 0.45 eV off for electrons and 0.53 for holes (root mean square), with the largest misses on wide gaps. Their differences between two substrates under one metal beat predicting none, though for electrons only narrowly without the gaps of over 5 eV, but those between two metals on one substrate didn't: they were 0.44 eV off against 0.38, though 70% of those measured at 0.2 eV or more had the right sign. The works were compared with those of 62 pairs, mostly from liquid drops on ceramics or glass and then raised by 28% (the median by which the solid metals' calculated surface energies exceed their liquids' measured surface tensions), and were 0.76 J/m² too high on average, most of all on nitrides, SiC and diamond, and their differences were worse than predicting none (1.04 against 0.54 J/m²). The dipole is unchecked. Where two metals' barriers were calculated to differ by 0.65 eV or more, the measured difference was typically a third of that, so a ranking of metals is the calculation's, and may not hold in real contacts. The 25 electron barriers that were calculated at 0.6 eV or less, with 1.5 eV or more for holes, were 0.5 eV too low on average. About a fifth of the library was added after this comparison: most of its magnets, ordered alloys and semimetals, every crystal of over 24 atoms, and those with Pr, Nd or a noble gas. Eleven electron barriers with those metals, seven of them Cr's, were then 0.77 eV off, or 0.43 without Cr on BN, which was 2.2 eV too low. Three more were stopped unfinished.", "properties": {"electron barrier": {"bar": "missed, with an error in a change of substrate of 0.63 eV, against a bar of 0.40 and 1.31 for predicting no change", "least_change_taken_as_resolved": "0.65 eV"}, "hole barrier": {"bar": "missed, with an error in a change of substrate of 0.80 eV, against a bar of 0.40 and 1.71 for predicting no change", "least_change_taken_as_resolved": "0.8 eV"}}, "failed": {"a barrier's change between two metals on one substrate": "an error of 0.44 eV, against a bar of 0.40 and 0.38 for predicting no change", "work of separation": "an error in a change of 1.04 J/m², against a bar of 0.45 and 0.54 for predicting no change"}}, "known_limit": "Against measurements of liquid metals on crystals with a gap, this method's works of separation did worse than predicting no change. They are those of ideal, clean faces, and can be many times the measured ones, above all on diamond, SiC and nitrides. Our DFT code often warns that a k-mesh, which is shifted off Γ, lacks the crystal's symmetry. For 107 bulk crystals with that warning, the HSE06 gaps were within 0.1 eV of VASP's. Its effect on the slabs is untested.", "warnings": ["Nothing tests how far the two crystals would react in time, or whether this interface could be grown. Other faces, endings or oxygen contents can give very different values."], "caution": "Some of these results are doubtful; see the notes after them.", "substrate": {"formula": "BN", "space_group": "F-43m", "lattice_lengths_A": [3.611, 3.611, 3.611], "face": "(100)", "cells_in_the_ending": 2, "outer_planes_before_relaxing": "B, N₂ at 0.9 Å, B₂ at 1.8 Å, N₂ at 2.7 Å", "on_the_relaxed_bare_face": "each element's outermost atom lies at a depth of 0.0 Å for B and 0.4 Å for N", "hse06_gap_eV": 5.79, "r2scan_rvv10_gap_without_spin_orbit_coupling_eV": 4.96, "spin_orbit_coupling_included": false, "bare_ionisation_energy_eV": 6.31, "bare_electron_affinity_eV": 0.52}, "film": {"formula": "HfSi2", "space_group": "Cmcm", "lattice_lengths_A": [3.649, 14.542, 3.638], "face": "(010)", "cells_in_the_ending": 1, "outer_planes_before_relaxing": "Hf, Si at 0.8 Å, Si at 2.3 Å", "on_the_relaxed_bare_face": "each element's outermost atom lies at a depth of 0.0 Å for Hf and 0.2 Å for Si", "note": "The lattice lengths are the unstrained crystal's, and the bare levels the strained film's.", "bare_work_function_eV": 3.71}, "fit": "1 cell of HfSi₂(010) on 2 of BN(100), with [100] along [001], in 13.0 Å² and 44 atoms; the film is strained by −0.8% and −1.1% in the plane and +1.0% along its normal", "values": {"electron_barrier_eV": 4.15, "hole_barrier_eV": 1.65, "work_of_separation_J_per_m2": 4.61, "shortest_distance_across_A": 2.0, "interface_dipole_eV": -0.96}, "standard_errors": {}, "definitions": {"electron_barrier_eV": "The substrate's conduction edge less the Fermi level.", "hole_barrier_eV": "The Fermi level less the substrate's valence edge.", "work_of_separation_J_per_m2": "The energy to part the interface into two relaxed slabs, with the film still strained.", "shortest_distance_across_A": "The shortest distance between an atom of the substrate and one of the film.", "interface_dipole_eV": "How far joining raises the film's levels against the substrate's, from where a common vacuum level puts them."}, "search": ["the learned potential PET-MAD, with D3's dispersion, relaxed 48 placings of 6 pairs of endings, and has a work of separation of 4.72 J/m² for this one", "BN(100) is made neutral by a partly filled outer plane, and ends, before relaxing and in 2 cells of its face, in B, N₂ at 0.9 Å, B₂ at 1.8 Å, N₂ at 2.7 Å", "HfSi₂ ends, before relaxing and in one cell of its face, in Hf, Si at 0.8 Å, Si at 2.3 Å"], "other_endings": ["in the same DFT with BN ending in N, B₂ at 0.9 Å, N₂ at 1.8 Å, B₂ at 2.7 Å, which ranks 0.42 J/m² behind: electron barrier 2.53 eV, hole barrier 3.26 eV, dipole −3.22 eV and work of separation 4.21 J/m², with a bare ionisation energy of 10.19 eV for BN and Hf–N nearest across (its joined cell's furthest atom, of Hf, moved 0.19 Å; less sure, for states deep in a bare slab's gap)", "in the same DFT with HfSi₂ ending in Si, Hf at 0.8 Å, Si₂ at 2.9 Å, which ranks 0.86 J/m² behind: electron barrier 3.11 eV, hole barrier 2.68 eV, dipole +0.75 eV and work of separation 3.58 J/m², with a bare work function of 4.38 eV for HfSi₂ and Si–N nearest across (its joined cell's furthest atom, of Si, moved 0.94 Å)"], "bonding": "shortest distance across 2.00 Å (Si–B, the film's atom first); contacts within 1.17 times their covalent radii and 0.7 Å of both atoms' shortest: Si–B 7.7 per nm² at 2.00 Å, Hf–N 15.3 per nm² at 2.24 Å", "structure": {"cell_A": [[2.553, 2.553, 0.0], [-2.553, 2.553, 0.0], [0.0, 0.0, 40.96]], "symbols": "B N N B B N N B B N N B B N N B B N N B B N N B B N N B B N N B Si Si Hf Si Si Hf Si Si Hf Si Si Hf", "substrate_atoms": 32, "positions_from_the_learned_potential_A": [[2.55, 2.55, 6.79], [-0.0, 3.84, 7.17], [-0.0, 1.27, 7.17], [1.28, 1.28, 8.07], [-1.28, 1.28, 8.08], [-1.26, 2.55, 8.98], [1.26, 2.55, 8.98], [-2.55, 2.55, 9.89], [0.0, 2.55, 9.89], [0.0, 3.83, 10.78], [0.0, 1.28, 10.78], [1.28, 1.28, 11.68], [-1.28, 1.28, 11.68], [-1.28, 2.55, 12.58], [1.28, 2.55, 12.58], [0.0, 0.0, 13.49], [-0.0, 2.55, 13.49], [-0.0, 3.83, 14.39], [0.0, 1.28, 14.39], [1.28, 1.28, 15.29], [-1.28, 1.28, 15.29], [-1.28, 2.55, 16.19], [1.28, 2.55, 16.19], [-2.55, 2.55, 17.09], [0.0, 2.55, 17.09], [0.0, 3.84, 17.99], [0.0, 1.27, 17.99], [-1.28, 3.83, 18.89], [1.28, 3.83, 18.89], [-1.25, 2.55, 19.79], [1.25, 2.55, 19.79], [0.0, 2.55, 20.57], [1.28, 1.28, 34.17], [-1.27, 1.28, 34.16], [0.0, 2.55, 32.01], [-2.55, 2.55, 31.32], [-1.27, 1.27, 29.75], [-1.28, 3.83, 28.97], [-2.55, 2.55, 26.85], [0.0, 2.55, 26.85], [-1.27, 1.28, 24.75], [-1.27, 3.83, 23.98], [0.0, 2.55, 22.52], [-2.55, 2.56, 21.6]], "relaxed_positions_A": [[2.55, 2.55, 6.79], [-0.0, 3.84, 7.17], [-0.0, 1.27, 7.17], [1.28, 1.28, 8.07], [-1.28, 1.28, 8.08], [-1.26, 2.55, 8.98], [1.26, 2.55, 8.98], [-2.55, 2.55, 9.89], [0.0, 2.55, 9.89], [0.0, 3.83, 10.78], [0.0, 1.28, 10.78], [1.28, 1.28, 11.68], [-1.28, 1.28, 11.68], [-1.28, 2.55, 12.58], [1.28, 2.55, 12.58], [0.0, 0.0, 13.49], [0.0, 2.55, 13.49], [0.0, 3.83, 14.39], [0.0, 1.28, 14.39], [1.28, 1.28, 15.29], [-1.28, 1.28, 15.29], [-1.28, 2.55, 16.19], [1.28, 2.55, 16.19], [-2.55, 2.55, 17.1], [0.0, 2.55, 17.1], [-0.0, 3.84, 18.0], [-0.0, 1.27, 18.0], [-1.28, 3.83, 18.91], [1.28, 3.83, 18.9], [-1.26, 2.55, 19.8], [1.25, 2.56, 19.8], [-0.0, 2.55, 20.56], [1.27, 1.28, 34.25], [-1.27, 1.28, 34.24], [-0.0, 2.56, 32.08], [-2.55, 2.56, 31.4], [-1.28, 1.28, 29.82], [-1.28, 3.83, 29.04], [-2.55, 2.55, 26.93], [0.0, 2.56, 26.93], [-1.28, 1.28, 24.82], [-1.28, 3.83, 24.04], [-0.0, 2.55, 22.57], [-2.55, 2.55, 21.63]], "largest_force_eV_per_A": 0.042}, "notes_on_the_results": {"warnings": ["BN's bare levels, and so the dipole, are those of its partly filled plane, and may be far from a real surface's. So may the line-up, where the crystals hardly bond."]}, "run_times": ["structure search with the learned potential PET-MAD and D3 (44 atoms): 215 s on 16 vCPUs (Intel Xeon).", "r²SCAN+rVV10 potentials and edges of a bulk crystal in our DFT code (2 atoms): 5 s on 16 vCPUs (AMD EPYC).", "HSE06 band edges of a bulk crystal in our DFT code (2 atoms): 6 s on 16 vCPUs (AMD EPYC).", "r²SCAN+rVV10 relaxation of a slab in our DFT code, 7 runs (12 to 44 atoms): 22 to 340 s each on 16 vCPUs (AMD EPYC, Intel Xeon).", "r²SCAN+rVV10 single point of a slab in our DFT code, 7 runs (12 to 44 atoms): 19 to 108 s each on 16 vCPUs (AMD EPYC, Intel Xeon)."]}